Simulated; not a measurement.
{"material": "R-3m SrNiF₆(10-10) on P4₂/mnm SnO₂(110)", "family": "junctions of semiconductors and insulators", "design": {"substrate": "SnO2", "film": "SrNiF6", "fit": 1}, "method": "One abrupt interface between two stoichiometric slabs in vacuum, at 0 K, with the film strained to the substrate. Indices are on the axes of each space group's standard setting. Each crystal was relaxed beforehand in r²SCAN+rVV10 in VASP. The learned potential PET-MAD ranked its faces and endings, and with D3 chose the arrangement, and but for magnetic metals and some other magnets set the film's thinning and inner displacements and each slab's far face, which DFT holds as they are. r²SCAN+rVV10 in our DFT code (PAW, 480 eV, dipole correction) relaxed up to 6 Å on each side of the interface, and the same atoms of each slab alone, for up to three pairs of endings. The values are those of the pair with the highest work of separation less the cost of its two cuts, which is the potential's less what the bare slabs gain in DFT. Band edges are those of the unstrained bulk crystals in HSE06, plus any spin–orbit shift from r²SCAN in VASP, lined up by the atoms' potentials in each slab's middle, and followed to the interface along any field there.", "check_against_measurements": {"summary": "The valence offsets were compared with published measurements on 103 pairs, whatever face was measured, and the conduction offsets on 40, many of them derived from measured gaps. They were 0.91 and 0.93 eV off (root mean square). Half of the valence offsets were within 0.38 eV, but 19 missed by over 1 eV, and the worst by 3.9 eV. Sorted afterwards, those with a face that is said to be made neutral by a partly filled plane, or with a warning of a field, did no better than predicting no change, and those with a gap of over 6 eV were about 1.2 eV off. The work and the dipole are unchecked. About a fifth of the library was added after this comparison: most of its magnets, ordered alloys and semimetals, every crystal of over 24 atoms, and those with Pr, Nd or a noble gas.", "properties": {"valence offset": {"bar": "missed, with a mean error in a change of 0.92 eV, against a bar of 0.35 and 1.76 for predicting no change", "least_change_taken_as_resolved": "0.95 eV"}, "conduction offset": {"bar": "missed, with a mean error in a change of 0.70 eV, against a bar of 0.35 and 1.42 for predicting no change", "least_change_taken_as_resolved": "0.95 eV"}}}, "warnings": ["Nothing tests how far the two crystals would react in time, or whether this interface could be grown. Other faces, endings or oxygen contents can give very different values."], "caution": "Some of these results are doubtful; see the notes after them.", "substrate": {"formula": "SnO2", "space_group": "P4_2/mnm", "lattice_lengths_A": [4.752, 4.752, 3.205], "face": "(110)", "cells_in_the_ending": 1, "outer_planes_before_relaxing": "O, Sn₂O₂ at 1.3 Å, O at 2.6 Å", "on_the_relaxed_bare_face": "each element's outermost atom lies at a depth of 0.0 Å for O and 1.2 Å for Sn", "hse06_gap_eV": 2.85, "r2scan_rvv10_gap_without_spin_orbit_coupling_eV": 1.75, "spin_orbit_coupling_included": true, "bare_ionisation_energy_eV": 9.12, "bare_electron_affinity_eV": 6.27}, "film": {"formula": "SrNiF6", "space_group": "R-3m", "lattice_lengths_A": [7.042, 7.042, 6.602], "face": "(10-10)", "cells_in_the_ending": 1, "outer_planes_before_relaxing": "F, F₂ at 0.7 Å, SrNi at 1.4 Å, F₃ at 2.1 Å (the cut goes through a plane of F₃, and leaves it partly filled, with F)", "on_the_relaxed_bare_face": "each element's outermost atom lies at a depth of 0.0 Å for F, 1.4 Å for Ni and 1.6 Å for Sr", "note": "The lattice lengths are the unstrained crystal's, and the bare levels the strained film's.", "hse06_gap_eV": 3.84, "r2scan_rvv10_gap_without_spin_orbit_coupling_eV": 2.03, "spin_orbit_coupling_included": true, "bare_ionisation_energy_eV": 11.07, "bare_electron_affinity_eV": 7.24}, "fit": "1 cell of SrNiF₆(10-10) on 2 of SnO₂(110), with [0001] along [001], in 43.1 Å² and 144 atoms; the film is strained by −2.9% and −4.6% in the plane and +4.7% along its normal", "values": {"valence_offset_eV": -2.36, "conduction_offset_eV": -1.38, "work_of_separation_J_per_m2": 0.67, "shortest_distance_across_A": 2.12, "interface_dipole_eV": -0.42, "alignment": "staggered (type II), with the lower conduction edge in SrNiF₆ and the higher valence edge in SnO₂"}, "standard_errors": {}, "definitions": {"valence_offset_eV": "The film's valence edge less the substrate's.", "conduction_offset_eV": "The film's conduction edge less the substrate's.", "work_of_separation_J_per_m2": "The energy to part the interface into two relaxed slabs, with the film still strained.", "shortest_distance_across_A": "The shortest distance between an atom of the substrate and one of the film.", "interface_dipole_eV": "How far joining raises the film's levels against the substrate's, from where a common vacuum level puts them."}, "search": ["the learned potential PET-MAD, with D3's dispersion, relaxed 32 placings, and has a work of separation of 0.73 J/m² for this one", "SnO₂ ends, before relaxing and in one cell of its face, in O, Sn₂O₂ at 1.3 Å, O at 2.6 Å", "SrNiF₆ ends, before relaxing and in one cell of its face, in F, F₂ at 0.7 Å, SrNi at 1.4 Å, F₃ at 2.1 Å (the cut goes through a plane of F₃, and leaves it partly filled, with F)"], "other_endings": [], "bonding": "shortest distance across 2.12 Å (F–Sn, the film's atom first); contacts within 1.17 times their covalent radii and 0.7 Å of both atoms' shortest: F–Sn 2.3 per nm² at 2.12 Å", "structure": {"cell_A": [[6.41, 0.0, 0.0], [0.0, 6.72, 0.0], [0.0, 0.0, 53.76]], "symbols": "O Sn Sn O O O O Sn Sn O O O O Sn Sn O O O O Sn Sn O O O O Sn Sn O O O O Sn Sn O O O O Sn Sn O O O O Sn Sn O O O O Sn Sn O O O O Sn Sn O O O O Sn Sn O O O O Sn Sn O O O F F F Sr Ni F F F F F F Sr Ni F F F F F F Sr Ni F F F F F F Sr Ni F F F F F F Sr Ni F F F F F F Sr Ni F F F F F F Sr Ni F F F F F F Sr Ni F F F F F F Sr Ni F F F", "substrate_atoms": 72, "positions_from_the_learned_potential_A": [[6.41, 0.0, 6.77], [6.41, 3.36, 8.21], [1.6, 6.72, 7.94], [1.6, 2.11, 7.94], [1.6, 4.6, 7.94], [0.0, 6.72, 9.38], [6.41, 3.36, 10.2], [6.41, 6.72, 11.43], [1.6, 3.36, 11.52], [1.6, 5.4, 11.48], [1.6, 1.31, 11.48], [0.0, 3.36, 12.78], [0.0, 0.0, 13.52], [0.0, 3.36, 14.83], [1.6, 0.0, 14.83], [1.6, 2.05, 14.83], [1.6, 4.67, 14.83], [0.0, 0.0, 16.14], [0.0, 3.36, 16.88], [0.0, 0.0, 18.19], [1.6, 3.36, 18.19], [1.6, 5.41, 18.19], [1.6, 1.31, 18.19], [0.0, 3.36, 19.5], [0.0, 0.0, 20.24], [0.0, 3.35, 21.58], [1.61, 6.72, 21.52], [1.61, 2.05, 21.51], [1.6, 4.67, 21.52], [0.02, 0.03, 22.82], [0.01, 3.31, 23.62], [6.4, 0.06, 24.84], [1.59, 3.36, 25.01], [1.57, 5.47, 25.02], [1.66, 1.25, 25.1], [6.41, 3.33, 26.23], [3.2, 0.0, 6.77], [3.2, 3.36, 8.21], [4.81, 6.72, 7.94], [4.81, 2.11, 7.94], [4.81, 4.6, 7.94], [3.21, 6.72, 9.38], [3.2, 3.36, 10.2], [3.2, 6.72, 11.43], [4.81, 3.36, 11.52], [4.81, 5.4, 11.48], [4.81, 1.31, 11.48], [3.2, 3.36, 12.78], [3.2, 0.0, 13.52], [3.2, 3.36, 14.83], [4.81, 0.0, 14.83], [4.81, 2.05, 14.83], [4.81, 4.67, 14.83], [3.2, 0.0, 16.14], [3.2, 3.36, 16.88], [3.2, 0.0, 18.19], [4.81, 3.36, 18.19], [4.81, 5.41, 18.19], [4.81, 1.31, 18.19], [3.2, 3.36, 19.5], [3.2, 0.0, 20.24], [3.2, 3.37, 21.59], [4.8, 0.0, 21.55], [4.8, 2.05, 21.52], [4.81, 4.67, 21.53], [3.19, 6.7, 22.84], [3.19, 3.39, 23.62], [3.23, 6.65, 24.9], [4.81, 3.36, 25.04], [4.87, 5.44, 24.85], [4.75, 1.28, 24.85], [3.19, 3.51, 26.2], [5.75, 0.45, 46.99], [1.57, 6.0, 46.34], [1.57, 1.66, 46.41], [3.68, 0.48, 45.39], [0.5, 0.49, 45.65], [1.53, 3.81, 44.74], [5.87, 1.76, 44.93], [5.88, 5.96, 44.87], [3.68, 2.63, 44.15], [3.67, 5.03, 44.2], [1.54, 0.52, 44.2], [5.87, 3.84, 43.33], [2.64, 3.84, 43.38], [3.68, 0.46, 42.61], [1.63, 5.08, 42.62], [1.63, 2.64, 42.57], [5.8, 5.99, 41.96], [5.8, 1.68, 41.99], [3.76, 3.87, 41.99], [1.55, 0.48, 41.2], [4.76, 0.48, 41.2], [5.82, 3.83, 40.48], [3.72, 1.68, 40.45], [3.72, 6.01, 40.44], [1.54, 2.64, 39.83], [1.54, 5.03, 39.85], [5.85, 0.49, 39.79], [3.7, 3.84, 39.07], [0.49, 3.84, 39.07], [1.55, 0.47, 38.36], [5.85, 5.04, 38.32], [5.85, 2.65, 38.31], [3.68, 6.0, 37.7], [3.68, 1.67, 37.72], [1.57, 3.85, 37.66], [5.83, 0.48, 36.94], [2.63, 0.48, 36.95], [3.69, 3.83, 36.23], [1.58, 1.68, 36.19], [1.58, 6.01, 36.18], [5.82, 2.64, 35.57], [5.81, 5.03, 35.59], [3.71, 0.49, 35.54], [1.56, 3.84, 34.82], [4.77, 3.84, 34.82], [5.82, 0.47, 34.1], [3.72, 5.04, 34.07], [3.72, 2.65, 34.05], [1.54, 6.0, 33.44], [1.54, 1.67, 33.46], [5.84, 3.86, 33.4], [3.7, 0.48, 32.79], [0.49, 0.49, 32.69], [1.5, 3.72, 31.9], [5.85, 1.7, 31.94], [5.87, 6.02, 31.87], [3.61, 2.51, 31.12], [3.61, 4.97, 31.4], [1.6, 0.54, 31.28], [5.76, 3.84, 30.62], [2.6, 3.83, 30.5], [3.74, 0.16, 29.61], [1.55, 5.09, 29.84], [1.53, 2.72, 29.6], [5.78, 5.69, 28.77], [5.78, 1.46, 29.18], [3.71, 3.98, 29.14], [1.57, 0.5, 28.72], [4.77, 0.36, 28.21], [3.82, 1.73, 27.66], [3.56, 6.18, 27.1], [6.14, 0.43, 26.91]], "relaxed_positions_A": [[6.41, 0.0, 6.77], [6.41, 3.36, 8.21], [1.6, 6.72, 7.94], [1.6, 2.11, 7.94], [1.6, 4.6, 7.94], [0.0, 6.72, 9.38], [6.41, 3.36, 10.2], [6.41, 6.72, 11.43], [1.6, 3.36, 11.52], [1.6, 5.4, 11.48], [1.6, 1.31, 11.48], [0.0, 3.36, 12.78], [0.0, 0.0, 13.52], [0.0, 3.36, 14.83], [1.6, 0.0, 14.83], [1.6, 2.05, 14.83], [1.6, 4.67, 14.83], [0.0, 0.0, 16.14], [0.0, 3.36, 16.88], [0.0, 0.0, 18.19], [1.6, 3.36, 18.19], [1.6, 5.41, 18.19], [1.6, 1.31, 18.19], [0.0, 3.36, 19.5], [0.0, 0.0, 20.24], [-0.0, 3.35, 21.58], [1.61, 6.72, 21.51], [1.61, 2.05, 21.53], [1.59, 4.67, 21.54], [0.02, 0.03, 22.82], [0.0, 3.32, 23.62], [6.4, 0.05, 24.83], [1.58, 3.36, 25.02], [1.56, 5.47, 25.05], [1.65, 1.25, 25.13], [6.4, 3.31, 26.24], [3.2, 0.0, 6.77], [3.2, 3.36, 8.21], [4.81, 6.72, 7.94], [4.81, 2.11, 7.94], [4.81, 4.6, 7.94], [3.21, 6.72, 9.38], [3.2, 3.36, 10.2], [3.2, 6.72, 11.43], [4.81, 3.36, 11.52], [4.81, 5.4, 11.48], [4.81, 1.31, 11.48], [3.2, 3.36, 12.78], [3.2, 0.0, 13.52], [3.2, 3.36, 14.83], [4.81, 0.0, 14.83], [4.81, 2.05, 14.83], [4.81, 4.67, 14.83], [3.2, 0.0, 16.14], [3.2, 3.36, 16.88], [3.2, 0.0, 18.19], [4.81, 3.36, 18.19], [4.81, 5.41, 18.19], [4.81, 1.31, 18.19], [3.2, 3.36, 19.5], [3.2, 0.0, 20.24], [3.2, 3.37, 21.58], [4.8, 0.0, 21.54], [4.8, 2.05, 21.54], [4.81, 4.67, 21.55], [3.18, 6.7, 22.84], [3.18, 3.38, 23.63], [3.22, 6.65, 24.87], [4.8, 3.35, 25.03], [4.85, 5.44, 24.88], [4.75, 1.28, 24.86], [3.18, 3.5, 26.23], [5.77, 0.44, 46.92], [1.59, 5.99, 46.27], [1.59, 1.65, 46.34], [3.7, 0.47, 45.32], [0.52, 0.48, 45.58], [1.55, 3.8, 44.66], [5.89, 1.75, 44.86], [5.9, 5.95, 44.8], [3.7, 2.62, 44.07], [3.69, 5.02, 44.12], [1.56, 0.51, 44.13], [5.89, 3.83, 43.26], [2.66, 3.83, 43.31], [3.7, 0.45, 42.54], [1.65, 5.07, 42.55], [1.65, 2.63, 42.5], [5.82, 5.98, 41.89], [5.82, 1.67, 41.92], [3.77, 3.86, 41.92], [1.57, 0.47, 41.13], [4.78, 0.47, 41.13], [5.84, 3.82, 40.41], [3.74, 1.67, 40.38], [3.74, 6.0, 40.36], [1.56, 2.63, 39.75], [1.56, 5.02, 39.77], [5.87, 0.48, 39.72], [3.72, 3.83, 39.0], [0.51, 3.83, 39.0], [1.57, 0.46, 38.29], [5.87, 5.03, 38.25], [5.87, 2.64, 38.24], [3.7, 5.99, 37.63], [3.7, 1.66, 37.65], [1.59, 3.84, 37.59], [5.85, 0.47, 36.87], [2.65, 0.47, 36.87], [3.71, 3.82, 36.16], [1.6, 1.67, 36.12], [1.6, 6.0, 36.11], [5.84, 2.63, 35.5], [5.83, 5.02, 35.52], [3.73, 0.48, 35.46], [1.58, 3.83, 34.75], [4.79, 3.83, 34.75], [5.84, 0.46, 34.03], [3.74, 5.03, 33.99], [3.74, 2.64, 33.98], [1.56, 5.99, 33.37], [1.56, 1.66, 33.39], [5.86, 3.85, 33.35], [3.72, 0.47, 32.66], [0.51, 0.48, 32.62], [1.52, 3.76, 31.86], [5.87, 1.69, 31.89], [5.88, 6.0, 31.83], [3.65, 2.55, 31.15], [3.65, 4.99, 31.33], [1.61, 0.52, 31.22], [5.81, 3.82, 30.48], [2.63, 3.83, 30.47], [3.7, 0.3, 29.6], [1.59, 5.08, 29.77], [1.58, 2.69, 29.61], [5.79, 5.74, 28.86], [5.8, 1.53, 29.11], [3.72, 3.94, 29.11], [1.56, 0.49, 28.58], [4.76, 0.4, 28.2], [3.82, 1.75, 27.54], [3.55, 6.16, 27.16], [6.12, 0.37, 26.9]], "largest_force_eV_per_A": 0.041}, "notes_on_the_results": {"warnings": ["The slab of SnO₂ carries a field, by which its levels are put 0.29 eV higher at the interface than in its middle. The values are less sure for that.", "In the slab of SrNiF₆, the elements' potentials have shifted from the bulk's by amounts that differ by 0.40 eV, and their mean places its edges.", "SrNiF₆'s bare levels, and so the dipole, are those of its partly filled plane, and may be far from a real surface's. So may the line-up, where the crystals hardly bond."]}, "run_times": ["structure search with the learned potential PET-MAD and D3 (144 atoms): 471 s on 16 vCPUs (AMD EPYC).", "r²SCAN+rVV10 potentials and edges of a bulk crystal in our DFT code, 2 runs (6 to 8 atoms): 6 to 7 s each on 16 vCPUs (AMD EPYC, Intel Xeon).", "HSE06 band edges of a bulk crystal in our DFT code, 2 runs (6 to 8 atoms): 5 to 7 s each on 16 vCPUs (AMD EPYC).", "r²SCAN+rVV10 relaxation of a slab in our DFT code, 3 runs (72 to 144 atoms): 100 to 701 s each on 16 vCPUs (AMD EPYC, Intel Xeon).", "r²SCAN+rVV10 single point of a slab in our DFT code, 3 runs (72 to 144 atoms): 28 to 220 s each on 16 vCPUs (AMD EPYC)."]}